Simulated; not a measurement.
{"series": "Diffusion of Cu in place of Al, with one Al vacancy, along grain boundaries of Al3Sc (L12)", "what_changes": "the boundary", "about": "These values are gathered from the members' own records, and the series may have further members that aren't given here. A pair of members is compared in the methods that have both. The methods disagree on it if two put it in opposite orders, each by more than any stated margin, and it's otherwise too close to tell if one is within that margin. Signs are counted likewise. A percentage is null where the mean size is within the margin. Agreement between methods doesn't show that they're right.", "quantities": [{"quantity": "migration barrier in the easiest direction, in eV", "methods_and_checks": ["r²SCAN forms and saddles in the DFT code, from a learned potential's search, with the other methods as single points on those structures, scaled to their own lattices. They're at 0 K, with one defect in a small periodic cell. Each migration barrier counts from the lowest state in its own cell, so a boundary that binds the mover can have a higher one than the crystal and still carry more. A migration barrier leaves out the cost of forming the defect. Antisites weren't sought beside a guest, while one of the host's own defects stands for any small group that was found with that atom less or more. Too few measurements could be compared to pass or fail our migration barriers in conducting compounds. The mean error of r²SCAN was 1.56 eV for 3 loosely measured activation energies of guests in films of TiN (205% of their size, with all of ours too high). Such measurements disagree widely, and a film may have open gaps between its grains."], "members": [{"member": "Σ11 (113)[1-10] symmetric tilt boundary", "note": "At the boundary a lone Al vacancy's lowest form has antisites in r²SCAN. Those weren't sought systematically beside the guest, so the pair may be only metastable, and its values don't compare with that vacancy's.", "r²SCAN": 0.9, "PBEsol": 0.84, "RPBE": 0.76}, {"member": "Σ5 (210)[001] symmetric tilt boundary", "r²SCAN": 0.91, "PBEsol": 0.67, "RPBE": 0.73}, {"member": "Σ3 (112)[1-10] symmetric tilt boundary", "r²SCAN": 1.15, "PBEsol": 0.83, "RPBE": 0.91}, {"member": "Σ5 (310)[001] symmetric tilt boundary", "r²SCAN": 1.3, "PBEsol": 1.21, "RPBE": 1.12}], "agreement": {"margin": 0.05, "all methods": {"on_each_member's_sign": {"agree": 4, "disagree": 0}, "on_each_pair's_order": {"agree": 4, "disagree": 0, "too_close_to_tell": 2}}, "PBEsol against r²SCAN": {"on_each_member's_sign": {"agree": 4, "disagree": 0}, "on_each_pair's_order": {"agree": 4, "disagree": 0, "too_close_to_tell": 2}, "mean_difference": -0.178, "mean_absolute_difference_as_percent_of_the_mean_size": 16.7, "mean_absolute_difference_in_changes_between_members_as_percent_of_their_mean_size": 64.6}, "RPBE against r²SCAN": {"on_each_member's_sign": {"agree": 4, "disagree": 0}, "on_each_pair's_order": {"agree": 5, "disagree": 0, "too_close_to_tell": 1}, "mean_difference": -0.185, "mean_absolute_difference_as_percent_of_the_mean_size": 17.4, "mean_absolute_difference_in_changes_between_members_as_percent_of_their_mean_size": 20.8}}}, {"quantity": "segregation energy of the lowest state, in eV (negative where it's bound)", "methods_and_checks": ["r²SCAN forms and saddles in the DFT code, from a learned potential's search, with the other methods as single points on those structures, scaled to their own lattices. They're at 0 K, with one defect in a small periodic cell. Each migration barrier counts from the lowest state in its own cell, so a boundary that binds the mover can have a higher one than the crystal and still carry more. A migration barrier leaves out the cost of forming the defect. Antisites weren't sought beside a guest, while one of the host's own defects stands for any small group that was found with that atom less or more. Too few measurements could be compared to pass or fail our migration barriers in conducting compounds. The mean error of r²SCAN was 1.56 eV for 3 loosely measured activation energies of guests in films of TiN (205% of their size, with all of ours too high). Such measurements disagree widely, and a film may have open gaps between its grains. "], "members": [{"member": "Σ11 (113)[1-10] symmetric tilt boundary", "note": "At the boundary a lone Al vacancy's lowest form has antisites in r²SCAN. Those weren't sought systematically beside the guest, so the pair may be only metastable, and its values don't compare with that vacancy's.", "r²SCAN": 0.08, "PBEsol": 0.11, "RPBE": 0.17}, {"member": "Σ5 (210)[001] symmetric tilt boundary", "r²SCAN": -1.51, "PBEsol": -1.47, "RPBE": -1.29}, {"member": "Σ3 (112)[1-10] symmetric tilt boundary", "r²SCAN": -0.47, "PBEsol": -0.26, "RPBE": -0.23}, {"member": "Σ5 (310)[001] symmetric tilt boundary", "r²SCAN": -1.77, "PBEsol": -1.69, "RPBE": -1.45}], "agreement": {"margin": 0.05, "all methods": {"on_each_member's_sign": {"agree": 4, "disagree": 0}, "on_each_pair's_order": {"agree": 6, "disagree": 0}}, "PBEsol against r²SCAN": {"on_each_member's_sign": {"agree": 4, "disagree": 0}, "on_each_pair's_order": {"agree": 6, "disagree": 0}, "mean_difference": 0.09, "mean_absolute_difference_as_percent_of_the_mean_size": 9.4, "mean_absolute_difference_in_changes_between_members_as_percent_of_their_mean_size": 8.8}, "RPBE against r²SCAN": {"on_each_member's_sign": {"agree": 4, "disagree": 0}, "on_each_pair's_order": {"agree": 6, "disagree": 0}, "mean_difference": 0.217, "mean_absolute_difference_as_percent_of_the_mean_size": 22.7, "mean_absolute_difference_in_changes_between_members_as_percent_of_their_mean_size": 10.8}}}, {"quantity": "migration barrier in the easiest direction less the perfect crystal's, in eV", "methods_and_checks": ["r²SCAN forms and saddles in the DFT code, from a learned potential's search, with the other methods as single points on those structures, scaled to their own lattices. They're at 0 K, with one defect in a small periodic cell. Each migration barrier counts from the lowest state in its own cell, so a boundary that binds the mover can have a higher one than the crystal and still carry more. A migration barrier leaves out the cost of forming the defect. Antisites weren't sought beside a guest, while one of the host's own defects stands for any small group that was found with that atom less or more. Too few measurements could be compared to pass or fail our migration barriers in conducting compounds. The mean error of r²SCAN was 1.56 eV for 3 loosely measured activation energies of guests in films of TiN (205% of their size, with all of ours too high). Such measurements disagree widely, and a film may have open gaps between its grains."], "members": [{"member": "Σ11 (113)[1-10] symmetric tilt boundary", "note": "At the boundary a lone Al vacancy's lowest form has antisites in r²SCAN. Those weren't sought systematically beside the guest, so the pair may be only metastable, and its values don't compare with that vacancy's.", "r²SCAN": -0.25, "PBEsol": -0.32, "RPBE": -0.25}, {"member": "Σ5 (210)[001] symmetric tilt boundary", "r²SCAN": -0.24, "PBEsol": -0.49, "RPBE": -0.27}, {"member": "Σ3 (112)[1-10] symmetric tilt boundary", "r²SCAN": 0.0, "PBEsol": -0.33, "RPBE": -0.09}, {"member": "Σ5 (310)[001] symmetric tilt boundary", "r²SCAN": 0.15, "PBEsol": 0.05, "RPBE": 0.12}], "agreement": {"margin": 0.05, "all methods": {"on_each_member's_sign": {"agree": 2, "disagree": 0, "too_close_to_tell": 2}, "on_each_pair's_order": {"agree": 4, "disagree": 0, "too_close_to_tell": 2}}, "PBEsol against r²SCAN": {"on_each_member's_sign": {"agree": 2, "disagree": 0, "too_close_to_tell": 2}, "on_each_pair's_order": {"agree": 4, "disagree": 0, "too_close_to_tell": 2}, "mean_difference": -0.188, "mean_absolute_difference_as_percent_of_the_mean_size": 117.2, "mean_absolute_difference_in_changes_between_members_as_percent_of_their_mean_size": 64.6}, "RPBE against r²SCAN": {"on_each_member's_sign": {"agree": 3, "disagree": 0, "too_close_to_tell": 1}, "on_each_pair's_order": {"agree": 5, "disagree": 0, "too_close_to_tell": 1}, "mean_difference": -0.0375, "mean_absolute_difference_as_percent_of_the_mean_size": 23.4, "mean_absolute_difference_in_changes_between_members_as_percent_of_their_mean_size": 18.8}}}, {"quantity": "activation energy of that mover's dilute flux in the easiest direction less the perfect crystal's, in eV (with the segregation energy counted)", "methods_and_checks": ["r²SCAN forms and saddles in the DFT code, from a learned potential's search, with the other methods as single points on those structures, scaled to their own lattices. They're at 0 K, with one defect in a small periodic cell. Each migration barrier counts from the lowest state in its own cell, so a boundary that binds the mover can have a higher one than the crystal and still carry more. A migration barrier leaves out the cost of forming the defect. Antisites weren't sought beside a guest, while one of the host's own defects stands for any small group that was found with that atom less or more. Too few measurements could be compared to pass or fail our migration barriers in conducting compounds. The mean error of r²SCAN was 1.56 eV for 3 loosely measured activation energies of guests in films of TiN (205% of their size, with all of ours too high). Such measurements disagree widely, and a film may have open gaps between its grains. "], "members": [{"member": "Σ11 (113)[1-10] symmetric tilt boundary", "note": "At the boundary a lone Al vacancy's lowest form has antisites in r²SCAN. Those weren't sought systematically beside the guest, so the pair may be only metastable, and its values don't compare with that vacancy's.", "r²SCAN": -0.17, "PBEsol": -0.21, "RPBE": -0.07}, {"member": "Σ5 (210)[001] symmetric tilt boundary", "r²SCAN": -1.75, "PBEsol": -1.96, "RPBE": -1.57}, {"member": "Σ3 (112)[1-10] symmetric tilt boundary", "r²SCAN": -0.47, "PBEsol": -0.59, "RPBE": -0.32}, {"member": "Σ5 (310)[001] symmetric tilt boundary", "r²SCAN": -1.62, "PBEsol": -1.64, "RPBE": -1.34}], "agreement": {"margin": 0.05, "all methods": {"on_each_member's_sign": {"agree": 4, "disagree": 0}, "on_each_pair's_order": {"agree": 6, "disagree": 0}}, "PBEsol against r²SCAN": {"on_each_member's_sign": {"agree": 4, "disagree": 0}, "on_each_pair's_order": {"agree": 6, "disagree": 0}, "mean_difference": -0.0975, "mean_absolute_difference_as_percent_of_the_mean_size": 9.7, "mean_absolute_difference_in_changes_between_members_as_percent_of_their_mean_size": 11.0}, "RPBE against r²SCAN": {"on_each_member's_sign": {"agree": 4, "disagree": 0}, "on_each_pair's_order": {"agree": 6, "disagree": 0}, "mean_difference": 0.177, "mean_absolute_difference_as_percent_of_the_mean_size": 17.7, "mean_absolute_difference_in_changes_between_members_as_percent_of_their_mean_size": 9.7}}}]}